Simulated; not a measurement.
{"reaction": "MoOF4 + SiH4 → Mo(SiH3)(OH)F4", "what": "Addition in the gas: the H–SiH3 bond of SiH4 adds across Mo=O, with SiH3 going to Mo.", "about": "One reaction of two uncharged molecules in the gas. The first is a precursor for atomic layer or chemical vapour deposition, a fragment of one or the product of its earlier exchanges, and the other a co-reactant, etchant, by-product or radical that it may meet. Such reactions run where doses overlap, and are only analogues of those on a surface. The reaction was listed by rule, so the same pair may react faster in another way, and its molecules may never have been made. Each is taken as a monomer, though some, such as BH3 and many of Al's, dimerise. Formulas show which atoms are joined, and no multiple bonds.", "method": {"program": "PySCF 2.15.1, in Gaussian basis sets with density fitting. Elements beyond Kr have scalar-relativistic core potentials, and lighter ones no relativity.", "search": "The learned potential OrbMol-v2 searched each molecule's shapes, conformers and spins. It sought the path from random guesses with the bonds half made, and by drawing the free molecules together, and followed each saddle down on both sides. Isomers of one complex are taken to interconvert freely.", "structures": "The lowest few forms of each molecule and the lowest path's saddles were relaxed in ωB97X-D3(BJ), in def2-TZVP with def2-SVP on C and H. So were that path's intermediates, and the reactants' complex and the deepest one where the potential binds them by over 34 kJ/mol, in one whole spin. That functional also gave the harmonic vibrations (by finite differences), the dipoles, the Mayer bond orders and the Hirshfeld charges, whose free atoms are spherical, spin-restricted Hartree–Fock ones.", "energies": "Single points on those structures in def2-TZVPD, with no counterpoise correction. ωB97M-V is the main method, and each molecule has the spin that is lowest in it. Open shells are unrestricted, and so is a singlet saddle, pair's complex or molecule with a partly filled d shell, where ωB97X-D3(BJ) finds that lower. Those states were tested for stability only in that functional, from which the others start. The d⁰ molecules of Cr, Ru and Os were tested too, unless a doubt says otherwise, but are taken as open shells only where all four functionals prefer that by 8 kJ/mol or more, since exact exchange favours it. Other singlet molecules are restricted and untested. r²SCAN has no exact exchange, and usually puts barriers too low. Spin–orbit coupling is left out, but for the levels of free O, OH and halogen atoms, which are from separate first-order PBE0 runs in our DFT code.", "CCSD(T)": "On restricted Hartree–Fock orbitals with a frozen core, in def2-TZVPP, plus MP2's change on going to def2-QZVPP. It isn't extrapolated to a complete basis. Transition metals' outer s and p shells, and the d shells of Ga to Br and In to I, are correlated in these valence bases with no counterpoise correction, which overbinds their saddles and complexes (by up to 26 kJ/mol, or 39%, in a few tests in MP2).", "thermal_terms": "Ideal gases at 1 bar, of rigid rotors with unscaled harmonic vibrations, each in one conformer. The entropy of modes under about 100 cm⁻¹ is damped by Grimme's formula. All the methods share these terms.", "rates": "Transition-state theory from the free reactants over each saddle, with Eckart's tunnelling. That is in series with their meeting, as hard spheres 5 Å across, and with the products' parting, by detailed balance with such a meeting (or for a single product, with its falling apart at kT/h). They're forward rates, in the limit of high pressure, with any complex in a steady state. An error of 10 kJ/mol changes one eightfold at 300 °C. The shared entropies' error can be tenfold too, and isn't in the spread."}, "known_errors": ["Against measurements on small molecules, ωB97M-V missed three of our five marks. Its reaction enthalpies are off by 7 kJ/mol on average (8%) in 27 cases with no transition metal, which passed, and by 20 (24%) in 14 with one, which missed. Its 16 rates of abstraction are off threefold on average, which passed. Its 12 other rates are off twentyfold, and their changes between like cases by 106%, which missed. The worst are its only two of transition metals: Ti(NMe2)4 with NH3 is ten million times too slow, for no known reason, and Fe(CO)4 with H2, which changes spin, 20,000 times too fast. Its 20 activation energies are off by 7 kJ/mol (42%), which missed. In that order CCSD(T), which lacks that Ti case, is off by 6%, 16%, elevenfold, eightfold and 21%. Four more cases have no calculated rate. Nearly all the rates are of silanes and germanes, and none is of Mo, W, Ru, Rh or Ir, nor of an exchange between centres, a silylation, an addition to an oxo or a transfer of O.", "In 47 random cases with a rate, most of them small, a separate search from other random starts gave one over ten times higher in 1 (2%), by 300,000 times, and over ten times lower in 2.", "DFT refines only the potential's lowest saddle for a stage, unless that fails. "], "molecules": {"MoOF4": {"spin": "singlet", "charges_e": ["Mo +1.13"], "dipole_D": 0.24, "symmetry_number": 4}, "SiH4": {"spin": "singlet", "reacting_bonds": ["H–Si 1.48 Å, order 0.96"], "dipole_D": 0.0, "symmetry_number": 12}, "Mo(SiH3)(OH)F4": {"spin": "singlet", "reacting_bonds": ["Mo–Si 2.54 Å, order 0.87", "H–O 0.97 Å, order 0.91"], "charges_e": ["Mo +0.93"], "dipole_D": 2.49, "symmetry_number": 1}}, "the_parted_bond_in_the_product": "H–Si 3.52 Å, order 0.00", "reaction_enthalpy_at_298_K_kJ_mol": {"ωB97M-V": 97.2, "PW6B95-D3(BJ)": 97.7, "PBE0-D3(BJ)": 98.6, "r²SCAN-D4": 113.2, "CCSD(T)": 116.9, "range": "19.7 kJ/mol, 19% of their mean size", "signs": "agree"}, "of_which_zero_point_kJ_mol": 12.9, "reaction_entropy_at_298_K_J_mol_K": -122.1, "ωB97M-V_reaction_free_energy_at_1_bar_kJ_mol": {"100 °C": 143.1, "200 °C": 155.4, "300 °C": 167.5, "400 °C": 179.4}, "paths": [{"whole_spin": "singlet", "tries": 192, "path": "The lowest found. A lower one may exist.", "stages": [{"saddle_between": "the reactants' complex and the product, by descents in DFT", "imaginary_mode_cm-1": "1424i", "enthalpy_over_the_free_reactants_at_298_K_kJ_mol": {"ωB97M-V": 226.5, "PW6B95-D3(BJ)": 218.3, "PBE0-D3(BJ)": 209.5, "r²SCAN-D4": 206.8, "CCSD(T)": 227.0, "range": "20.2 kJ/mol, 9% of their mean size", "signs": "agree"}, "of_which_zero_point_kJ_mol": -0.2, "entropy_at_298_K_J_mol_K": -136.1, "parting": ["H–Si 1.92 Å, order 0.26"], "forming": ["Mo–Si 2.72 Å, order 0.73", "H–O 1.22 Å, order 0.44"], "other_bonds_between_the_two": ["Mo–H 1.89 Å, order 0.24"], "charge_on_the_first_reactants_atoms_e": -0.17, "structure_Å": "Mo 0.00 0.00 0.00; F -1.05 1.11 1.02; F 1.32 -0.88 -0.93; F 0.55 1.57 -0.92; F -1.25 -0.19 -1.32; O 0.11 -1.16 1.31; Si 2.07 1.20 1.29; H 1.48 2.52 1.56; H 2.63 0.62 2.55; H 3.09 1.17 0.22; H 0.99 -0.36 1.57"}]}], "rates": {"°C": [100, 200, 300, 400], "log10_rate_constant_cm3_per_molecule_and_s": {"ωB97M-V": [-44.5, -37.9, -33.5, -30.4], "PW6B95-D3(BJ)": [-43.4, -37.0, -32.8, -29.7], "PBE0-D3(BJ)": [-42.1, -36.1, -32.0, -29.1], "r²SCAN-D4": [-41.8, -35.8, -31.7, -28.8], "CCSD(T)": [-44.6, -38.0, -33.6, -30.4], "range": [2.8, 2.2, 1.9, 1.6]}, "ωB97M-V_log10_chance_per_collision": [-35.1, -28.6, -24.2, -21.1], "ωB97M-V_limited_at_300_°C_by": "a saddle", "ωB97M-V_tunnelling_factor_at_the_highest_saddle": [5.4, 2.5, 1.8, 1.5]}, "doubts": ["A single product has to lose its energy in collisions, so at a reactor's low pressure the rate can be far lower, or the product may fall apart in another way.", "Some of these results are doubtful; see the notes after them."], "notes_on_the_results": {"doubts": ["In ωB97X-D3(BJ) Mo(SiH3)(OH)F4 has a singlet form at least 88 kJ/mol lower, in which a new F–Si bond has formed, so it may not last."]}, "run_times": ["search over shapes, conformers and spins, with the learned potential OrbMol-v2, 3 runs (5 to 11 atoms): 13 to 36 s each on 4 vCPUs (AMD EPYC, Intel Xeon).", "ωB97X-D3(BJ) relaxations and vibrations, and single points in four functionals, in PySCF, 3 runs (6 to 11 atoms): 175 to 1,580 s each on 8 vCPUs (AMD EPYC).", "ωB97X-D3(BJ) relaxations and vibrations, and single points in four functionals, in PySCF (5 atoms): 24 s on 4 vCPUs (AMD EPYC).", "search for a reaction's path, with the learned potential OrbMol-v2, 2 runs (11 atoms): 237 to 639 s each on 16 vCPUs (AMD EPYC).", "ωB97X-D3(BJ) saddle search and vibrations, and single points in four functionals, in PySCF (11 atoms): 1,755 s on 8 vCPUs (AMD EPYC).", "CCSD(T) in a triple-zeta basis, and MP2 in that and a quadruple-zeta one, in PySCF, 2 runs (11 atoms): 1,763 to 3,475 s each on 16 vCPUs (AMD EPYC).", "CCSD(T) in a triple-zeta basis, and MP2 in that and a quadruple-zeta one, in PySCF (6 atoms): 485 s on 8 vCPUs (AMD EPYC).", "CCSD(T) in a triple-zeta basis, and MP2 in that and a quadruple-zeta one, in PySCF (5 atoms): 38 s on 4 vCPUs (AMD EPYC).", "search for forms with the ligands in other places, with the learned potential OrbMol-v2 (11 atoms): 36 s on 4 vCPUs (Intel Xeon)."]}